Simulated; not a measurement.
{"material": "Cmcm LaRh(001) on I4₁/a SrZnF₄(001)", "family": "metals on semiconductors and insulators", "design": {"substrate": "SrZnF4", "film": "LaRh", "fit": 1}, "method": "One abrupt interface between two stoichiometric slabs in vacuum, at 0 K, with the film strained to the substrate. Indices are on the axes of each space group's standard setting. Each crystal was relaxed beforehand in r²SCAN+rVV10 in VASP. The learned potential PET-MAD ranked its faces and endings, and with D3 chose the arrangement, and but for magnetic metals and some other magnets set the film's thinning and inner displacements and each slab's far face, which DFT holds as they are. r²SCAN+rVV10 in our DFT code (PAW, 480 eV, dipole correction) relaxed up to 6 Å on each side of the interface, and the same atoms of each slab alone, for up to three pairs of endings. The values are those of the pair with the highest work of separation less the cost of its two cuts, which is the potential's less what the bare slabs gain in DFT. Band edges are those of the unstrained bulk crystals in HSE06, plus any spin–orbit shift from r²SCAN in VASP, lined up by the atoms' potentials in each slab's middle, and followed to the interface along any field there.", "check_against_measurements": {"summary": "The barriers were compared with published measurements on 249 pairs, whatever face was measured and with a pair's two barriers related by its measured gap, and were 0.45 eV off for electrons and 0.53 for holes (root mean square), with the largest misses on wide gaps. Their differences between two substrates under one metal beat predicting none, though for electrons only narrowly without the gaps of over 5 eV, but those between two metals on one substrate didn't: they were 0.44 eV off against 0.38, though 70% of those measured at 0.2 eV or more had the right sign. The works were compared with those of 62 pairs, mostly from liquid drops on ceramics or glass and then raised by 28% (the median by which the solid metals' calculated surface energies exceed their liquids' measured surface tensions), and were 0.76 J/m² too high on average, most of all on nitrides, SiC and diamond, and their differences were worse than predicting none (1.04 against 0.54 J/m²). The dipole is unchecked. Where two metals' barriers were calculated to differ by 0.65 eV or more, the measured difference was typically a third of that, so a ranking of metals is the calculation's, and may not hold in real contacts. The 25 electron barriers that were calculated at 0.6 eV or less, with 1.5 eV or more for holes, were 0.5 eV too low on average. About a fifth of the library was added after this comparison: most of its magnets, ordered alloys and semimetals, every crystal of over 24 atoms, and those with Pr, Nd or a noble gas. Eleven electron barriers with those metals, seven of them Cr's, were then 0.77 eV off, or 0.43 without Cr on BN, which was 2.2 eV too low. Three more were stopped unfinished.", "properties": {"electron barrier": {"bar": "missed, with an error in a change of substrate of 0.63 eV, against a bar of 0.40 and 1.31 for predicting no change", "least_change_taken_as_resolved": "0.65 eV"}, "hole barrier": {"bar": "missed, with an error in a change of substrate of 0.80 eV, against a bar of 0.40 and 1.71 for predicting no change", "least_change_taken_as_resolved": "0.8 eV"}}, "failed": {"a barrier's change between two metals on one substrate": "an error of 0.44 eV, against a bar of 0.40 and 0.38 for predicting no change", "work of separation": "an error in a change of 1.04 J/m², against a bar of 0.45 and 0.54 for predicting no change"}}, "known_limit": "Against measurements of liquid metals on crystals with a gap, this method's works of separation did worse than predicting no change. They are those of ideal, clean faces, and can be many times the measured ones, above all on diamond, SiC and nitrides. Our DFT code often warns that a k-mesh, which is shifted off Γ, lacks the crystal's symmetry. For 107 bulk crystals with that warning, the HSE06 gaps were within 0.1 eV of VASP's. Its effect on the slabs is untested.", "warnings": ["Nothing tests how far the two crystals would react in time, or whether this interface could be grown. Other faces, endings or oxygen contents can give very different values."], "caution": "Some of these results are doubtful; see the notes after them.", "substrate": {"formula": "SrZnF4", "space_group": "I4_1/a", "lattice_lengths_A": [5.427, 5.427, 11.55], "face": "(001)", "cells_in_the_ending": 1, "outer_planes_before_relaxing": "F₂, SrZn at 1.0 Å, F₂ at 2.0 Å, F₂ at 2.9 Å", "on_the_relaxed_bare_face": "each element's outermost atom lies at a depth of 0.0 Å for F, 0.9 Å for Zn and 1.0 Å for Sr", "hse06_gap_eV": 7.66, "r2scan_rvv10_gap_without_spin_orbit_coupling_eV": 5.89, "spin_orbit_coupling_included": true, "bare_ionisation_energy_eV": 10.05, "bare_electron_affinity_eV": 2.39}, "film": {"formula": "LaRh", "space_group": "Cmcm", "lattice_lengths_A": [3.966, 11.513, 4.098], "face": "(001)", "cells_in_the_ending": 1, "outer_planes_before_relaxing": "LaRh, LaRh at 2.0 Å", "on_the_relaxed_bare_face": "each element's outermost atom lies at a depth of 0.0 Å for La and 0.1 Å for Rh", "note": "The lattice lengths are the unstrained crystal's, and the bare levels the strained film's.", "bare_work_function_eV": 3.24}, "fit": "4 cells of LaRh(001) on 3 of SrZnF₄(001), with [100] along [110], in 88.3 Å² and 174 atoms; the film is strained by +0.0% and −3.2% in the plane and +3.2% along its normal", "values": {"electron_barrier_eV": 1.86, "hole_barrier_eV": 5.79, "work_of_separation_J_per_m2": 1.29, "shortest_distance_across_A": 2.4, "interface_dipole_eV": -1.02}, "standard_errors": {}, "definitions": {"electron_barrier_eV": "The substrate's conduction edge less the Fermi level.", "hole_barrier_eV": "The Fermi level less the substrate's valence edge.", "work_of_separation_J_per_m2": "The energy to part the interface into two relaxed slabs, with the film still strained.", "shortest_distance_across_A": "The shortest distance between an atom of the substrate and one of the film.", "interface_dipole_eV": "How far joining raises the film's levels against the substrate's, from where a common vacuum level puts them."}, "search": ["the learned potential PET-MAD, with D3's dispersion, relaxed 32 placings, and has a work of separation of 1.40 J/m² for this one", "SrZnF₄ ends, before relaxing and in one cell of its face, in F₂, SrZn at 1.0 Å, F₂ at 2.0 Å, F₂ at 2.9 Å", "LaRh ends, before relaxing and in one cell of its face, in LaRh, LaRh at 2.0 Å"], "other_endings": [], "bonding": "shortest distance across 2.40 Å (La–F, the film's atom first); contacts within 1.17 times their covalent radii and 0.7 Å of both atoms' shortest: La–F 9.1 per nm² at 2.40–2.61 Å, Rh–Zn 2.3 per nm² at 2.47–2.49 Å", "structure": {"cell_A": [[5.427, 5.427, 0.0], [-10.853, 5.427, 0.0], [0.0, 0.0, 44.8]], "symbols": "F F Sr Zn F F F F Sr Zn F F F F Sr Zn F F F F Sr Zn F F F F Sr Zn F F F F Sr Zn F F F F Sr Zn F F F F Sr Zn F F F F Sr Zn F F F F Sr Zn F F F F Sr Zn F F F F Sr Zn F F F F Sr Zn F F F F Sr Zn F F F F Sr Zn F F F F Sr Zn F F F F Sr Zn F F F F Sr Zn F F F F Sr Zn F F F F Sr Zn F F F F Sr Zn F F La Rh La Rh La Rh La Rh La Rh La Rh La Rh La Rh La Rh La Rh La Rh La Rh La Rh La Rh La Rh La Rh La Rh La Rh La Rh La Rh La Rh La Rh La Rh La Rh", "substrate_atoms": 126, "positions_from_the_learned_potential_A": [[-4.37, 9.57, 6.56], [-1.06, 6.71, 6.55], [-2.71, 8.14, 7.51], [-5.43, 5.43, 7.45], [-6.79, 4.49, 8.46], [-4.05, 6.35, 8.45], [-4.03, 9.02, 9.43], [-1.39, 7.25, 9.42], [-8.14, 5.42, 10.38], [-5.43, 2.71, 10.4], [-6.32, 4.09, 11.38], [-4.53, 6.76, 11.38], [-1.8, 6.77, 12.28], [-3.62, 9.51, 12.28], [-5.43, 5.43, 13.29], [-2.71, 8.14, 13.29], [-4.08, 7.23, 14.29], [-6.77, 3.62, 14.29], [-1.35, 6.34, 15.17], [-4.08, 9.94, 15.17], [-5.43, 8.14, 16.17], [-2.71, 5.43, 16.17], [-3.62, 6.79, 17.18], [-7.23, 4.06, 17.18], [-4.52, 9.49, 18.06], [-0.91, 6.79, 18.06], [-2.71, 8.14, 19.06], [-5.43, 5.43, 19.06], [-6.79, 4.52, 20.06], [-4.06, 6.34, 20.06], [-4.05, 9.03, 20.99], [-1.47, 7.19, 21.03], [-8.15, 5.41, 21.86], [-0.01, 8.05, 21.86], [-6.33, 4.05, 22.84], [-4.37, 6.93, 23.12], [-1.76, 6.57, 24.0], [-3.72, 9.58, 23.81], [-5.49, 5.24, 24.72], [-3.03, 7.92, 24.43], [-3.74, 6.84, 25.97], [-1.59, 8.89, 25.47], [1.06, 4.15, 6.56], [-6.48, 6.71, 6.55], [-8.14, 8.14, 7.51], [5.43, 5.43, 7.45], [4.06, 4.49, 8.46], [-9.48, 6.35, 8.45], [1.4, 3.59, 9.43], [-6.82, 7.25, 9.42], [2.71, 5.42, 10.38], [-5.43, 8.14, 10.4], [-6.32, 9.52, 11.38], [0.9, 1.33, 11.38], [-7.23, 6.77, 12.28], [1.8, 4.08, 12.28], [0.0, 0.0, 13.29], [2.71, 2.71, 13.29], [1.35, 1.8, 14.29], [-6.77, 9.05, 14.29], [-6.77, 6.34, 15.17], [1.35, 4.52, 15.17], [0.0, 2.71, 16.17], [-8.14, 5.43, 16.17], [-9.05, 6.79, 17.18], [3.62, 4.06, 17.18], [0.91, 4.06, 18.06], [-6.34, 6.79, 18.06], [2.71, 2.71, 19.06], [0.0, 0.0, 19.06], [4.06, 4.52, 20.06], [-9.49, 6.34, 20.06], [1.43, 3.72, 20.94], [-6.78, 7.19, 20.94], [2.66, 5.55, 21.96], [-5.44, 8.11, 21.88], [-6.47, 9.43, 22.93], [0.94, 1.47, 22.81], [-7.06, 6.72, 23.69], [1.83, 4.17, 23.85], [-0.07, 0.21, 24.56], [-7.9, 8.23, 24.47], [1.65, 1.73, 25.48], [-6.57, 9.09, 25.61], [-4.37, 4.15, 6.56], [-1.06, 1.28, 6.55], [-2.71, 2.71, 7.51], [-0.0, 5.43, 7.45], [-1.37, 4.49, 8.46], [1.38, 6.35, 8.45], [-4.03, 3.59, 9.43], [-1.39, 1.83, 9.42], [-2.71, 5.42, 10.38], [-0.0, 2.71, 10.4], [-0.9, 4.09, 11.38], [0.9, 6.76, 11.38], [-1.8, 1.35, 12.28], [-3.62, 4.08, 12.28], [0.0, 5.43, 13.29], [-2.71, 2.71, 13.29], [1.35, 7.23, 14.29], [-1.35, 3.62, 14.29], [-1.35, 0.91, 15.17], [-4.08, 4.52, 15.17], [0.0, 8.14, 16.17], [2.71, 5.43, 16.17], [1.8, 6.79, 17.18], [-1.8, 4.06, 17.18], [-4.52, 4.06, 18.06], [-0.91, 1.37, 18.06], [-2.71, 2.71, 19.06], [0.0, 5.43, 19.06], [-1.37, 4.52, 20.06], [1.37, 6.34, 20.06], [-4.02, 3.57, 21.03], [-1.4, 1.88, 21.06], [-2.66, 5.3, 22.04], [0.0, 2.88, 21.84], [-0.79, 4.09, 23.1], [0.76, 6.7, 22.98], [-2.16, 1.39, 24.32], [-3.56, 4.1, 24.1], [0.16, 5.44, 25.02], [-2.81, 2.82, 25.77], [1.66, 4.24, 26.78], [-0.79, 0.97, 26.69], [-7.9, 5.61, 38.25], [-5.42, 3.04, 38.08], [-1.82, 7.66, 36.19], [-3.95, 9.83, 36.17], [-7.69, 5.43, 34.1], [-5.47, 3.18, 34.07], [-1.73, 7.57, 32.13], [-4.06, 9.86, 32.14], [-7.62, 5.29, 30.28], [-5.58, 3.1, 30.15], [-1.88, 8.0, 27.68], [-3.84, 9.88, 28.31], [0.24, 5.61, 38.25], [2.72, 3.04, 38.08], [0.89, 2.23, 36.19], [-1.23, 4.41, 36.17], [0.45, 5.43, 34.1], [2.67, 3.18, 34.07], [0.89, 2.24, 31.98], [-1.2, 4.46, 31.92], [0.35, 5.47, 29.61], [2.75, 3.04, 29.9], [1.08, 2.0, 27.82], [-1.89, 4.33, 27.77], [-5.18, 8.32, 38.25], [-2.71, 5.75, 38.08], [-4.54, 4.94, 36.19], [-6.66, 7.12, 36.17], [-4.97, 8.14, 34.1], [-2.76, 5.89, 34.07], [-4.36, 4.86, 32.01], [-6.65, 7.18, 32.11], [-4.9, 8.07, 30.1], [-2.62, 6.11, 29.92], [-4.45, 5.19, 28.03], [-6.7, 6.49, 28.16], [-2.47, 2.9, 38.25], [0.0, 0.32, 38.08], [3.6, 4.94, 36.19], [1.48, 7.12, 36.17], [-2.26, 2.71, 34.1], [-0.04, 0.47, 34.07], [3.59, 4.93, 31.98], [1.43, 7.06, 32.0], [-2.31, 2.69, 29.77], [-0.1, 0.46, 30.06], [3.86, 4.47, 27.88], [-4.39, 2.42, 27.8]], "relaxed_positions_A": [[-4.37, 9.57, 6.56], [-1.06, 6.71, 6.55], [-2.71, 8.14, 7.51], [-5.43, 5.43, 7.45], [-6.79, 4.49, 8.46], [-4.05, 6.35, 8.45], [-4.03, 9.02, 9.43], [-1.39, 7.25, 9.42], [-8.14, 5.42, 10.38], [-5.43, 2.71, 10.4], [-6.32, 4.09, 11.38], [-4.53, 6.76, 11.38], [-1.8, 6.77, 12.28], [-3.62, 9.51, 12.28], [-5.43, 5.43, 13.29], [-2.71, 8.14, 13.29], [-4.08, 7.23, 14.29], [-6.77, 3.62, 14.29], [-1.35, 6.34, 15.17], [-4.08, 9.94, 15.17], [-5.43, 8.14, 16.17], [-2.71, 5.43, 16.17], [-3.62, 6.79, 17.18], [-7.23, 4.06, 17.18], [-4.52, 9.49, 18.06], [-0.91, 6.79, 18.06], [-2.71, 8.14, 19.06], [-5.43, 5.43, 19.06], [-6.79, 4.52, 20.06], [-4.06, 6.34, 20.06], [-4.1, 9.06, 20.92], [-1.33, 7.24, 21.02], [-8.11, 5.39, 21.87], [0.14, 8.15, 22.0], [-6.59, 3.85, 22.93], [-4.38, 6.83, 23.08], [-1.85, 6.45, 24.05], [-3.81, 9.41, 23.68], [-5.49, 4.98, 24.73], [-3.12, 7.8, 24.46], [-4.0, 6.74, 25.95], [-1.83, 8.84, 25.56], [1.06, 4.15, 6.56], [-6.48, 6.71, 6.55], [-8.14, 8.14, 7.51], [5.43, 5.43, 7.45], [4.06, 4.49, 8.46], [-9.48, 6.35, 8.45], [1.4, 3.59, 9.43], [-6.82, 7.25, 9.42], [2.71, 5.42, 10.38], [-5.43, 8.14, 10.4], [-6.32, 9.52, 11.38], [0.9, 1.33, 11.38], [-7.23, 6.77, 12.28], [1.8, 4.08, 12.28], [0.0, 0.0, 13.29], [2.71, 2.71, 13.29], [1.35, 1.8, 14.29], [-6.77, 9.05, 14.29], [-6.77, 6.34, 15.17], [1.35, 4.52, 15.17], [0.0, 2.71, 16.17], [-8.14, 5.43, 16.17], [-9.05, 6.79, 17.18], [3.62, 4.06, 17.18], [0.91, 4.06, 18.06], [-6.34, 6.79, 18.06], [2.71, 2.71, 19.06], [0.0, 0.0, 19.06], [4.06, 4.52, 20.06], [-9.49, 6.34, 20.06], [1.33, 3.57, 21.03], [-6.73, 7.17, 20.93], [2.68, 5.46, 21.92], [-5.39, 8.08, 21.91], [-6.49, 9.26, 22.97], [1.34, 1.6, 23.02], [-7.02, 6.58, 23.85], [1.95, 4.32, 24.01], [0.1, 0.11, 24.63], [-7.94, 8.16, 24.43], [1.61, 1.85, 25.66], [-6.68, 9.12, 25.68], [-4.37, 4.15, 6.56], [-1.06, 1.28, 6.55], [-2.71, 2.71, 7.51], [-0.0, 5.43, 7.45], [-1.37, 4.49, 8.46], [1.38, 6.35, 8.45], [-4.03, 3.59, 9.43], [-1.39, 1.83, 9.42], [-2.71, 5.42, 10.38], [-0.0, 2.71, 10.4], [-0.9, 4.09, 11.38], [0.9, 6.76, 11.38], [-1.8, 1.35, 12.28], [-3.62, 4.08, 12.28], [0.0, 5.43, 13.29], [-2.71, 2.71, 13.29], [1.35, 7.23, 14.29], [-1.35, 3.62, 14.29], [-1.35, 0.91, 15.17], [-4.08, 4.52, 15.17], [0.0, 8.14, 16.17], [2.71, 5.43, 16.17], [1.8, 6.79, 17.18], [-1.8, 4.06, 17.18], [-4.52, 4.06, 18.06], [-0.91, 1.37, 18.06], [-2.71, 2.71, 19.06], [0.0, 5.43, 19.06], [-1.37, 4.52, 20.06], [1.37, 6.34, 20.06], [-4.11, 3.65, 20.81], [-1.29, 1.79, 20.8], [-2.61, 5.32, 21.96], [-0.08, 2.62, 22.06], [-0.73, 4.14, 23.07], [0.83, 6.66, 23.02], [-1.3, 1.39, 23.33], [-3.96, 3.93, 23.41], [0.11, 5.44, 25.01], [-2.74, 3.02, 26.8], [1.54, 4.41, 26.85], [-0.96, 1.09, 26.56], [-8.02, 5.83, 38.55], [-5.55, 3.26, 38.39], [-1.95, 7.88, 36.49], [-4.07, 10.05, 36.47], [-7.81, 5.65, 34.4], [-5.6, 3.4, 34.37], [-1.88, 7.82, 32.34], [-4.22, 10.13, 32.4], [-7.79, 5.58, 30.49], [-5.62, 3.39, 30.53], [-2.06, 8.25, 27.88], [-3.81, 10.09, 28.38], [0.12, 5.83, 38.55], [2.59, 3.26, 38.39], [0.76, 2.45, 36.49], [-1.36, 4.63, 36.47], [0.33, 5.65, 34.4], [2.54, 3.4, 34.37], [0.74, 2.51, 32.23], [-1.33, 4.69, 32.24], [0.3, 5.67, 29.81], [2.64, 3.25, 30.06], [0.77, 2.29, 27.88], [-1.66, 4.73, 28.25], [-5.31, 8.54, 38.55], [-2.84, 5.97, 38.39], [-4.66, 5.16, 36.49], [-6.79, 7.34, 36.47], [-5.1, 8.36, 34.4], [-2.88, 6.11, 34.37], [-4.55, 5.13, 32.34], [-6.82, 7.47, 32.38], [-5.06, 8.37, 30.35], [-2.87, 6.22, 30.23], [-4.66, 5.55, 28.18], [-6.91, 6.71, 28.28], [-2.6, 3.12, 38.55], [-0.12, 0.54, 38.39], [3.48, 5.16, 36.49], [1.35, 7.34, 36.47], [-2.39, 2.93, 34.4], [-0.17, 0.69, 34.37], [3.42, 5.19, 32.21], [1.31, 7.24, 32.27], [-2.43, 2.95, 30.1], [-0.19, 0.63, 30.16], [3.73, 4.62, 27.87], [-4.78, 2.69, 28.14]], "largest_force_eV_per_A": 0.071}, "notes_on_the_results": {"warnings": ["The joined cell has rearranged, moving an atom of F in SrZnF₄ by 3.0 Å, and another search could end elsewhere.", "The crystals have begun to react or mix, and the values include that. These atoms have lost at least half of their shortest bonds to their own crystal, and are bonded to the other: 1 Zn of SrZnF₄ (from F to Rh) and 2 F of SrZnF₄ (from Zn to La)."]}, "run_times": ["structure search with the learned potential PET-MAD and D3 (174 atoms): 564 s on 16 vCPUs (AMD EPYC).", "r²SCAN+rVV10 potentials and edges of a bulk crystal in our DFT code (12 atoms): 11 s on 16 vCPUs (Intel Xeon).", "HSE06 band edges of a bulk crystal in our DFT code (12 atoms): 19 s on 16 vCPUs (AMD EPYC).", "r²SCAN+rVV10 relaxation of a slab in our DFT code, 3 runs (48 to 174 atoms): 125 to 1,024 s each on 16 vCPUs (Intel Xeon).", "r²SCAN+rVV10 single point of a slab in our DFT code (174 atoms): 327 s on 60 vCPUs (AMD EPYC).", "r²SCAN+rVV10 single point of a slab in our DFT code, 2 runs (48 to 126 atoms): 127 to 318 s each on 16 vCPUs (Intel Xeon)."]}